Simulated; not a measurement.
{"material": "Pm-3m ZrRu(110) on Fd-3m Ag₂MoO₄(110)", "family": "metals on semiconductors and insulators", "design": {"substrate": "Ag2MoO4", "film": "ZrRu", "fit": 1}, "method": "One abrupt interface between two stoichiometric slabs in vacuum, at 0 K, with the film strained to the substrate. Indices are on the axes of each space group's standard setting. Each crystal was relaxed beforehand in r²SCAN+rVV10 in VASP. The learned potential PET-MAD ranked its faces and endings, and with D3 chose the arrangement, and but for magnetic metals and some other magnets set the film's thinning and inner displacements and each slab's far face, which DFT holds as they are. r²SCAN+rVV10 in our DFT code (PAW, 480 eV, dipole correction) relaxed up to 6 Å on each side of the interface, and the same atoms of each slab alone, for up to three pairs of endings. The values are those of the pair with the highest work of separation less the cost of its two cuts, which is the potential's less what the bare slabs gain in DFT. Band edges are those of the unstrained bulk crystals in HSE06, plus any spin–orbit shift from r²SCAN in VASP, lined up by the atoms' potentials in each slab's middle, and followed to the interface along any field there.", "check_against_measurements": {"summary": "The barriers were compared with published measurements on 249 pairs, whatever face was measured and with a pair's two barriers related by its measured gap, and were 0.45 eV off for electrons and 0.53 for holes (root mean square), with the largest misses on wide gaps. Their differences between two substrates under one metal beat predicting none, though for electrons only narrowly without the gaps of over 5 eV, but those between two metals on one substrate didn't: they were 0.44 eV off against 0.38, though 70% of those measured at 0.2 eV or more had the right sign. The works were compared with those of 62 pairs, mostly from liquid drops on ceramics or glass and then raised by 28% (the median by which the solid metals' calculated surface energies exceed their liquids' measured surface tensions), and were 0.76 J/m² too high on average, most of all on nitrides, SiC and diamond, and their differences were worse than predicting none (1.04 against 0.54 J/m²). The dipole is unchecked. Where two metals' barriers were calculated to differ by 0.65 eV or more, the measured difference was typically a third of that, so a ranking of metals is the calculation's, and may not hold in real contacts. The 25 electron barriers that were calculated at 0.6 eV or less, with 1.5 eV or more for holes, were 0.5 eV too low on average. About a fifth of the library was added after this comparison: most of its magnets, ordered alloys and semimetals, every crystal of over 24 atoms, and those with Pr, Nd or a noble gas. Eleven electron barriers with those metals, seven of them Cr's, were then 0.77 eV off, or 0.43 without Cr on BN, which was 2.2 eV too low. Three more were stopped unfinished.", "properties": {"electron barrier": {"bar": "missed, with an error in a change of substrate of 0.63 eV, against a bar of 0.40 and 1.31 for predicting no change", "least_change_taken_as_resolved": "0.65 eV"}, "hole barrier": {"bar": "missed, with an error in a change of substrate of 0.80 eV, against a bar of 0.40 and 1.71 for predicting no change", "least_change_taken_as_resolved": "0.8 eV"}}, "failed": {"a barrier's change between two metals on one substrate": "an error of 0.44 eV, against a bar of 0.40 and 0.38 for predicting no change", "work of separation": "an error in a change of 1.04 J/m², against a bar of 0.45 and 0.54 for predicting no change"}}, "known_limit": "Against measurements of liquid metals on crystals with a gap, this method's works of separation did worse than predicting no change. They are those of ideal, clean faces, and can be many times the measured ones, above all on diamond, SiC and nitrides. Our DFT code often warns that a k-mesh, which is shifted off Γ, lacks the crystal's symmetry. For 107 bulk crystals with that warning, the HSE06 gaps were within 0.1 eV of VASP's. Its effect on the slabs is untested.", "warnings": ["Nothing tests how far the two crystals would react in time, or whether this interface could be grown. Other faces, endings or oxygen contents can give very different values."], "caution": "Some of these results are doubtful; see the notes after them.", "substrate": {"formula": "Ag2MoO4", "space_group": "Fd-3m", "lattice_lengths_A": [9.24, 9.24, 9.24], "face": "(110)", "cells_in_the_ending": 1, "outer_planes_before_relaxing": "AgO₂, Ag₂Mo₂O₄ at 1.6 Å (the cut goes through a plane of Ag₂O₄, and leaves it partly filled, with AgO₂)", "on_the_relaxed_bare_face": "each element's outermost atom lies at a depth of 0.0 Å for O, 0.3 Å for Ag and 1.2 Å for Mo", "hse06_gap_eV": 3.5, "r2scan_rvv10_gap_without_spin_orbit_coupling_eV": 2.34, "spin_orbit_coupling_included": true, "bare_ionisation_energy_eV": 6.99, "bare_electron_affinity_eV": 3.49}, "film": {"formula": "ZrRu", "space_group": "Pm-3m", "lattice_lengths_A": [3.254, 3.254, 3.254], "face": "(110)", "cells_in_the_ending": 1, "outer_planes_before_relaxing": "ZrRu, ZrRu at 2.3 Å", "on_the_relaxed_bare_face": "each element's outermost atom lies at a depth of 0.0 Å for Zr and 0.2 Å for Ru", "note": "The lattice lengths are the unstrained crystal's, and the bare levels the strained film's.", "bare_work_function_eV": 4.28}, "fit": "4 cells of ZrRu(110) on 1 of Ag₂MoO₄(110), with [001] along [1-10], in 60.4 Å² and 124 atoms; the film is strained by +0.4% and +0.4% in the plane and −0.3% along its normal", "values": {"electron_barrier_eV": 1.06, "hole_barrier_eV": 2.43, "work_of_separation_J_per_m2": 3.25, "shortest_distance_across_A": 2.07, "interface_dipole_eV": -0.27}, "standard_errors": {}, "definitions": {"electron_barrier_eV": "The substrate's conduction edge less the Fermi level.", "hole_barrier_eV": "The Fermi level less the substrate's valence edge.", "work_of_separation_J_per_m2": "The energy to part the interface into two relaxed slabs, with the film still strained.", "shortest_distance_across_A": "The shortest distance between an atom of the substrate and one of the film.", "interface_dipole_eV": "How far joining raises the film's levels against the substrate's, from where a common vacuum level puts them."}, "search": ["the learned potential PET-MAD, with D3's dispersion, relaxed 32 placings, and has a work of separation of 3.23 J/m² for this one", "Ag₂MoO₄ ends, before relaxing and in one cell of its face, in AgO₂, Ag₂Mo₂O₄ at 1.6 Å (the cut goes through a plane of Ag₂O₄, and leaves it partly filled, with AgO₂)", "ZrRu ends, before relaxing and in one cell of its face, in ZrRu, ZrRu at 2.3 Å"], "other_endings": [], "bonding": "shortest distance across 2.07 Å (Ru–O, the film's atom first); contacts within 1.17 times their covalent radii and 0.7 Å of both atoms' shortest: Ru–O 3.3 per nm² at 2.07–2.12 Å, Zr–O 9.9 per nm² at 2.13–2.19 Å, Ru–Mo 1.7 per nm² at 2.56 Å, Ru–Ag 8.3 per nm² at 2.71–3.19 Å, Zr–Ag 3.3 per nm² at 2.98–3.10 Å", "structure": {"cell_A": [[6.534, 0.0, 0.0], [0.0, 9.24, 0.0], [0.0, 0.0, 43.2]], "symbols": "Ag O O Ag Ag Mo Mo O O O O O O Ag Ag O O Ag Ag Mo Mo O O O O O O Ag Ag O O Ag Ag Mo Mo O O O O O O Ag Ag O O Ag Ag Mo Mo O O O O O O Ag Ag O O Ag Ag Mo Mo O O O O O O Ag Ag O O Ag Ag Mo Mo O O O O O O Ag Zr Ru Zr Ru Zr Ru Zr Ru Zr Ru Zr Ru Zr Ru Zr Ru Zr Ru Zr Ru Zr Ru Zr Ru Zr Ru Zr Ru Zr Ru Zr Ru Zr Ru Zr Ru Zr Ru Zr Ru", "substrate_atoms": 84, "positions_from_the_learned_potential_A": [[0.5, 8.7, 6.91], [3.54, 0.6, 6.58], [6.44, 1.49, 6.62], [4.96, 5.6, 8.1], [1.75, 5.44, 8.02], [3.47, 8.62, 7.76], [6.42, 2.38, 8.12], [1.38, 3.34, 8.26], [2.17, 7.41, 7.29], [4.99, 3.45, 8.15], [5.07, 7.75, 7.81], [6.35, 1.23, 9.5], [3.14, 0.17, 9.31], [3.24, 3.16, 9.71], [0.04, 8.08, 9.77], [0.1, 5.69, 9.94], [3.3, 6.02, 9.9], [1.7, 1.15, 11.19], [4.73, 1.18, 11.26], [0.03, 4.61, 11.34], [3.27, 6.99, 11.37], [4.72, 8.01, 11.42], [5.08, 3.62, 11.27], [1.79, 7.99, 11.41], [1.45, 3.54, 11.34], [3.27, 5.9, 12.78], [0.0, 5.65, 12.78], [0.0, 8.08, 12.96], [3.27, 3.46, 12.96], [3.27, 1.03, 13.14], [0.0, 1.28, 13.14], [4.9, 5.77, 14.59], [1.63, 5.77, 14.59], [3.27, 0.0, 14.59], [0.0, 2.31, 14.59], [1.45, 3.34, 14.59], [1.81, 8.21, 14.59], [5.08, 3.34, 14.59], [4.72, 8.21, 14.59], [0.0, 1.28, 16.05], [3.27, 1.03, 16.05], [3.27, 3.46, 16.22], [0.0, 8.08, 16.22], [0.0, 5.65, 16.4], [3.27, 5.9, 16.4], [1.63, 1.16, 17.86], [4.9, 1.16, 17.86], [0.0, 4.62, 17.86], [3.27, 6.93, 17.86], [4.72, 7.96, 17.86], [5.08, 3.59, 17.86], [1.81, 7.96, 17.86], [1.45, 3.59, 17.86], [3.27, 5.9, 19.31], [0.0, 5.65, 19.31], [0.0, 8.08, 19.49], [3.27, 3.46, 19.49], [3.27, 1.03, 19.67], [0.0, 1.28, 19.67], [4.99, 5.75, 21.04], [1.39, 5.97, 21.09], [3.37, 0.01, 21.13], [0.02, 2.36, 21.1], [1.36, 3.53, 20.98], [1.9, 8.25, 21.31], [5.05, 3.33, 21.21], [4.77, 8.18, 20.99], [0.25, 1.39, 22.54], [3.56, 1.01, 22.59], [3.03, 3.19, 22.6], [0.14, 8.31, 22.79], [5.18, 4.95, 24.15], [3.12, 5.53, 22.53], [1.61, 9.2, 25.21], [5.42, 8.87, 25.34], [0.0, 4.08, 25.1], [3.67, 6.19, 24.08], [4.59, 7.62, 23.67], [5.75, 2.44, 25.15], [2.09, 6.91, 24.7], [1.57, 3.98, 24.37], [3.76, 5.84, 26.14], [0.15, 5.83, 26.16], [3.57, 1.68, 24.86], [5.25, 6.72, 36.62], [0.35, 4.41, 36.37], [5.25, 4.41, 34.31], [0.34, 6.72, 34.3], [5.24, 6.72, 31.98], [0.34, 4.41, 31.98], [5.23, 4.38, 29.7], [0.33, 6.7, 29.68], [5.22, 6.8, 27.38], [0.34, 4.33, 27.6], [5.25, 2.1, 36.62], [0.35, 9.03, 36.37], [5.25, 9.03, 34.31], [0.34, 2.1, 34.3], [5.24, 2.1, 31.98], [0.34, 9.03, 31.98], [5.24, 9.07, 29.7], [0.36, 2.12, 29.71], [5.31, 2.05, 27.2], [0.34, 9.08, 27.63], [1.98, 6.72, 36.62], [3.62, 4.41, 36.37], [1.98, 4.41, 34.31], [3.61, 6.72, 34.3], [1.98, 6.72, 31.98], [3.61, 4.41, 31.98], [2.01, 4.46, 29.67], [3.62, 6.72, 29.65], [1.96, 6.73, 26.87], [3.64, 4.26, 27.58], [1.98, 2.1, 36.62], [3.62, 9.03, 36.37], [1.98, 9.03, 34.31], [3.61, 2.1, 34.3], [1.98, 2.1, 31.98], [3.61, 9.03, 31.98], [1.98, 8.96, 29.66], [3.6, 2.09, 29.69], [2.01, 2.08, 27.39], [3.58, 9.08, 27.5]], "relaxed_positions_A": [[0.5, 8.7, 6.91], [3.54, 0.6, 6.58], [6.44, 1.49, 6.62], [4.96, 5.6, 8.1], [1.75, 5.44, 8.02], [3.47, 8.62, 7.76], [6.42, 2.38, 8.12], [1.38, 3.34, 8.26], [2.17, 7.41, 7.29], [4.99, 3.45, 8.15], [5.07, 7.75, 7.81], [6.35, 1.23, 9.5], [3.14, 0.17, 9.31], [3.24, 3.16, 9.71], [0.04, 8.08, 9.77], [0.1, 5.69, 9.94], [3.3, 6.02, 9.9], [1.7, 1.15, 11.19], [4.73, 1.18, 11.26], [0.03, 4.61, 11.34], [3.27, 6.99, 11.37], [4.72, 8.01, 11.42], [5.08, 3.62, 11.27], [1.79, 7.99, 11.41], [1.45, 3.54, 11.34], [3.27, 5.9, 12.78], [0.0, 5.65, 12.78], [0.0, 8.08, 12.96], [3.27, 3.46, 12.96], [3.27, 1.03, 13.14], [0.0, 1.28, 13.14], [4.9, 5.77, 14.59], [1.63, 5.77, 14.59], [3.27, 0.0, 14.59], [0.0, 2.31, 14.59], [1.45, 3.34, 14.59], [1.81, 8.21, 14.59], [5.08, 3.34, 14.59], [4.72, 8.21, 14.59], [0.0, 1.28, 16.05], [3.27, 1.03, 16.05], [3.27, 3.46, 16.22], [0.0, 8.08, 16.22], [0.0, 5.65, 16.4], [3.27, 5.9, 16.4], [1.63, 1.16, 17.86], [4.9, 1.16, 17.86], [0.0, 4.62, 17.86], [3.27, 6.93, 17.86], [4.72, 7.96, 17.86], [5.08, 3.59, 17.86], [1.81, 7.96, 17.86], [1.45, 3.59, 17.86], [3.27, 5.9, 19.31], [0.0, 5.65, 19.31], [0.0, 8.08, 19.49], [3.27, 3.46, 19.49], [3.27, 1.03, 19.67], [0.0, 1.28, 19.67], [5.0, 5.77, 21.08], [1.4, 5.96, 21.07], [3.36, 0.01, 21.14], [0.01, 2.37, 21.09], [1.38, 3.5, 20.96], [1.87, 8.27, 21.3], [5.05, 3.36, 21.17], [4.76, 8.17, 20.98], [0.2, 1.41, 22.53], [3.57, 1.03, 22.57], [3.08, 3.21, 22.64], [0.16, 8.33, 22.87], [5.19, 4.97, 24.12], [3.1, 5.54, 22.5], [1.6, 9.18, 25.24], [5.39, 8.89, 25.34], [0.0, 4.09, 25.08], [3.65, 6.17, 24.07], [4.54, 7.62, 23.68], [5.74, 2.47, 25.18], [2.11, 6.87, 24.74], [1.55, 3.93, 24.31], [3.8, 5.81, 26.16], [0.19, 5.81, 26.18], [3.54, 1.66, 24.9], [5.27, 6.72, 36.62], [0.37, 4.41, 36.38], [5.27, 4.41, 34.32], [0.37, 6.72, 34.3], [5.27, 6.72, 31.98], [0.37, 4.41, 31.98], [5.25, 4.4, 29.7], [0.37, 6.7, 29.71], [5.25, 6.78, 27.37], [0.36, 4.31, 27.6], [5.27, 2.1, 36.62], [0.37, 9.03, 36.38], [5.27, 9.03, 34.32], [0.37, 2.1, 34.3], [5.27, 2.1, 31.98], [0.37, 9.03, 31.98], [5.25, 9.06, 29.7], [0.37, 2.11, 29.73], [5.31, 2.08, 27.23], [0.33, 9.08, 27.63], [2.01, 6.72, 36.62], [3.64, 4.41, 36.38], [2.01, 4.41, 34.32], [3.63, 6.72, 34.3], [2.0, 6.72, 31.98], [3.63, 4.41, 31.98], [2.03, 4.46, 29.68], [3.64, 6.74, 29.69], [2.0, 6.71, 26.92], [3.65, 4.24, 27.58], [2.01, 2.1, 36.62], [3.64, 9.03, 36.38], [2.01, 9.03, 34.32], [3.63, 2.1, 34.3], [2.0, 2.1, 31.98], [3.63, 9.03, 31.98], [2.0, 8.98, 29.67], [3.62, 2.09, 29.72], [2.01, 2.1, 27.41], [3.57, 9.07, 27.51]], "largest_force_eV_per_A": 0.055}, "notes_on_the_results": {"warnings": ["Ag₂MoO₄'s bare levels, and so the dipole, are those of its partly filled plane, and may be far from a real surface's. So may the line-up, where the crystals hardly bond.", "The joined cell has rearranged, moving an atom of Ag in Ag₂MoO₄ by 2.1 Å, and another search could end elsewhere.", "The crystals have begun to react or mix, and the values include that. These atoms have lost at least half of their shortest bonds to their own crystal, and are bonded to the other: 2 Ag of Ag₂MoO₄ (from O to Ru).", "Alone, the slab of Ag₂MoO₄ has rearranged, moving an atom of O by 1.2 Å, much as in the joined cell. Its bare levels are that slab's, and the work is measured against it."]}, "run_times": ["structure search with the learned potential PET-MAD and D3 (124 atoms): 276 s on 16 vCPUs (Intel Xeon).", "r²SCAN+rVV10 potentials and edges of a bulk crystal in our DFT code (14 atoms): 8 s on 16 vCPUs (Intel Xeon).", "HSE06 band edges of a bulk crystal in our DFT code (14 atoms): 13 s on 16 vCPUs (AMD EPYC).", "r²SCAN+rVV10 relaxation of a slab in our DFT code, 3 runs (40 to 124 atoms): 60 to 691 s each on 16 vCPUs (Intel Xeon).", "r²SCAN+rVV10 single point of a slab in our DFT code, 3 runs (40 to 124 atoms): 61 to 810 s each on 16 vCPUs (Intel Xeon)."]}